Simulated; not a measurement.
{"what": "One Ar atom of 25 eV hits Si(111), with one H on each top Si atom, after 5.2 exchanges per nm² of H for Br, along the normal, as an ion from a plasma would", "aimed_at": "point 1 of an evenly scattered sequence", "series": "Other records change one of the energy, the projectile, the angle, the aim and the surface.", "method": "Born–Oppenheimer dynamics on r²SCAN forces from plane-wave PAW DFT in VASP, at a cutoff of 400 eV, with the PAW files Si_GW, H_GW, Br_GW and Ar_GW, one k-point off Γ, Gaussian smearing of 0.08 eV and no dipole correction. Our script moved the atoms by velocity Verlet, with a varying time step. The slab was relaxed in r²SCAN, to forces of 0.03 eV/Å, and starts at rest, with no thermal or zero-point motion. The Ar arrives as a neutral atom with 25 eV far from the surface, and stands for an ion that has been neutralised on its way in. The atoms at the slab's back are on weak springs, with friction and a mass of at least 16 daltons, so that they take up the shock as a deep solid would. Atoms over 4.3 Å to the side of the first contact have a weaker friction, which takes up what would have spread sideways, unless the projectile has touched them or they're off their sites. Spin-polarised states are tried as atoms come loose. They're also tried every 70 steps while a bond is broken. If a trial's state is lower, and the atom or group that gains the moment is loose, that gets the difference back as motion, having been pulled back by too high a state. Otherwise the difference is lost. Whatever comes clear of the slab is taken out of the cell, and its energy is corrected for the rest of its way by calculating it and the slab apart. The run ends 60 fs after the last atom had 1 eV or was on its way out, or at a limit of time or steps. It goes on for up to 510 fs after the hardest collision while a halogen, or a projectile heavier than He, is driven in and most of the energy is potential, since it may then rebound. If a bond has changed, an atom other than H is over 2 Å from its place, or the slab has gained or lost an atom, it's then relaxed with its back held, which is a sudden quench.", "surface": "The slab was cut from the bulk crystal, with 3 bilayers and an H-capped back. The lowest bilayer and its H are held. The modified layer is the lowest of 8,543 structures that a search on learned potentials tried, of which r²SCAN+rVV10 in our DFT code relaxed and ranked the best. It needn't be the form that a plasma leaves. For this impact it was thickened by 3.1 Å of its crystal. The cell is Si₇₂Br₆H₁₂, over 115 Å², and 13.9 Å thick. Here only 27 atoms count as its back, and the rest are free. Before the impact, as judged by distance, 6 of the cell's 6 Br atoms are already bonded to the host (as 6 SiBr).", "known_errors": "This is one trajectory, and no yield or mean. The first collision changes smoothly with the aim and the energy, but what leaves and what damage stays can change wholly with a shift of a few tenths of an Å, as a real surface's vibrations would bring. The surface is undamaged, where one under a plasma is soon disordered. The electrons stay in their ground state, so an ion's neutralisation energy and any heating of the electrons are left out. The usual cells' sizes and frictions were tested with the learned potential NEP89 and a ZBL repulsion, on 780 impacts of Ar at 25 to 75 eV on 13 surfaces, against cells of about 800 to 1,500 atoms, which for the amorphous ones were wider but no deeper. The projectile's fate was the same in 97%, and the energy that it kept differed by a mean 0.4% of the impact's. Where either cell lost an atom off its top, both lost as many in about 70%. The counts of broken bonds differed by 28% of their mean. This sort of impact hasn't been checked against measurements.", "depths": "Depths count down from the host's top, which is the highest atom of its own elements in the slab at rest, outside any loose molecule, and are negative above that. Bonds are judged by distance.", "first_atoms_near_the_line_of_flight_in_r²SCAN": [{"atom": "Br", "depth_Å": -2.2, "off_the_line_by_Å": 0.73, "bonded_to": "1 Si", "its_shortest_bond_Å": 2.24, "Bader_charge_e": -0.65}, {"atom": "Si", "depth_Å": 0.04, "off_the_line_by_Å": 0.72, "bonded_to": "3 Si and 1 Br", "its_shortest_bond_Å": 2.24, "Bader_charge_e": 0.52}, {"atom": "Si", "depth_Å": 0.8, "off_the_line_by_Å": 1.62, "bonded_to": "4 Si", "its_shortest_bond_Å": 2.34}, {"atom": "Si", "depth_Å": 3.15, "off_the_line_by_Å": 1.61, "bonded_to": "4 Si", "its_shortest_bond_Å": 2.35}], "outcome_in_r²SCAN": "The Ar is reflected, and keeps 6.35 eV (25.4% of its energy). Nothing else leaves within 490 fs. Once relaxed, atoms of the slab that have moved by over 1 Å: 1 Si and 1 Br (the deepest began level with the host's top). The furthest move is 2.10 Å. Bonds between its remaining atoms that are broken: 3 Si–Si. New ones: 2 Si–Si and 1 Si–Br (2.35 to 2.42 Å).", "the_trajectory_in_r²SCAN": {"fs": 490, "steps": 234, "the_projectile's_greatest_depth_Å": -3.29, "its_closest_approaches_Å": {"Br": 1.64}, "what_came_clear": [{"what": "Ar", "through": "the top", "clear_after_fs": 100, "kinetic_energy_far_away_eV": 6.35, "degrees_from_the_normal": 31, "turned_by_degrees": 149, "cost_of_the_rest_of_its_way_when_taken_out_eV": 0.02}], "greatest_kinetic_energy_of_one_of_the_slab's_atoms_eV": {"Si": {"in_the_trajectory": 4.23, "from_a_head-on_collision_of_two_free_atoms": 24.24}, "H": {"in_the_trajectory": 0.04, "from_a_head-on_collision_of_two_free_atoms": 2.4}, "Br": {"in_the_trajectory": 11.49, "from_a_head-on_collision_of_two_free_atoms": 22.22}}, "where_the_energy_is_at_the_end_eV": {"the_motion_of_all_that_left": 6.35, "the_motion_of_all_that_stayed": 3.52, "potential_energy": 9.23, "taken_up_by_friction": 5.93, "lost_by_the_total's_error": -0.03}, "some_steps": {"columns": ["fs", "the projectile's depth, Å", "its kinetic energy, eV", "its nearest atom, Å", "the slab's kinetic energy, eV", "the potential energy, eV"], "rows": [[1.2, -5.98, 25.02, "Br 3.85", 0.0, -0.02], [7.1, -5.33, 24.98, "Br 3.22", 0.0, 0.03], [13.0, -4.69, 24.35, "Br 2.59", 0.0, 0.65], [19.0, -4.06, 20.29, "Br 2.01", 0.12, 4.56], [26.9, -3.45, 6.32, "Br 1.64", 3.92, 14.81], [28.5, -3.38, 5.18, "Br 1.66", 5.86, 13.98], [39.4, -3.3, 8.23, "Br 2.53", 12.74, 3.96], [49.8, -3.4, 6.17, "Br 2.20", 13.07, 5.71], [62.9, -3.75, 5.07, "Br 2.29", 13.22, 6.65], [76.1, -4.32, 6.18, "Br 2.92", 11.11, 7.64], [87.1, -4.84, 6.35, "Br 3.54", 9.11, 9.43], [98.1, -5.36, 6.37, "Br 4.16", 7.53, 10.95], [139.9, null, null, null, 3.95, 14.19], [474.3, null, null, null, 3.87, 9.05]]}}, "the_hardest_collision": {"about": "The step with the greatest force on the projectile, before anything had left. Its potential energy counts from the slab at rest and the projectile far away, and is a single point in each method on r²SCAN's structures. ", "fs": 26.9, "depth_Å": -3.45, "nearest_atom": "Br", "distance_Å": 1.64, "r²SCAN_force_eV_per_Å": 42.2, "the_projectile's_kinetic_energy_eV": 6.32, "potential_energy_eV": {"r²SCAN": 14.81, "r²SCAN+rVV10": 14.69, "PBEsol": 13.97, "RPBE": 14.94, "HSE06": 14.75}, "the_methods'_spread": "0.97 eV, which is 4% of the impact's energy"}, "afterwards": {"about": "The slab was relaxed in r²SCAN to forces of 0.07 eV/Å, which can leave a few tenths of an eV of strain. The lasting energy is that of this slab, and of each atom or group that was taken out, relaxed and at rest, over the untouched slab's and the free projectile's. The other methods' are single points on r²SCAN's structures. One k-point couples the damage to its periodic images, so each method's value includes +0.03 eV, by which a shifted 2×2 mesh changes r²SCAN's on the same structures.", "lasting_energy_eV (negative is downhill)": {"r²SCAN": 4.48, "r²SCAN+rVV10": 4.43, "PBEsol": 3.62, "RPBE": 4.16}, "methods_on_its_sign": "they agree", "starting_places_with_no_like_atom_within_1_Å": "1 Si and 1 Br", "the_furthest_moves_of_over_1_Å": ["Br from -0.27 -0.67 2.20 to -0.88 -2.17 0.85", "Si from -2.31 -3.94 -0.04 to -3.34 -5.05 0.45"]}, "starting_structure": {"about": "36 atoms at and beneath the first contact, relaxed in r²SCAN. All places are in Cartesian Å, with x and y from the aim, and z from the host's top. The line of flight crosses x = y = 0 at z = 4.21.", "cell": [[-5.766, 9.986, 0.0], [-5.766, -9.986, 0.0], [0.0, 0.0, 27.9]], "r²SCAN_gap_on_these_k-points_eV": 1.68, "atoms": ["Br -2.45 2.80 2.21", "Br -4.37 -0.53 2.21", "Br -0.27 -0.67 2.20", "Br 1.65 2.66 2.20", "Br -2.19 -4.00 2.20", "H 3.44 -0.60 1.49", "H 1.52 -3.92 1.49", "Si 3.45 -0.60 0.00", "Si 1.52 -3.93 0.00", "Si 5.37 2.73 0.00", "Si -2.34 2.74 -0.02", "Si -4.26 -0.59 -0.02", "Si -0.38 -0.61 -0.04", "Si 1.54 2.72 -0.04", "Si -2.31 -3.94 -0.04", "Si -2.32 0.51 -0.76", "Si -0.40 3.84 -0.76", "Si -4.24 -2.82 -0.76", "Si 3.43 -2.81 -0.79", "Si 5.35 0.52 -0.79", "Si -4.26 3.85 -0.79", "Si 1.54 0.50 -0.80", "Si -0.39 -2.82 -0.80", "Si 3.46 3.83 -0.80", "Si -2.32 0.51 -3.12", "Si -0.40 3.84 -3.12", "Si -4.24 -2.82 -3.12", "Si 3.44 -2.82 -3.14", "Si 1.52 0.51 -3.15", "Si -0.40 -2.82 -3.15", "Si 3.44 3.84 -3.15", "Si -2.32 -1.71 -3.91", "Si -0.40 1.62 -3.91", "Si -4.24 1.62 -3.92", "Si 1.52 -1.71 -3.93", "Si 3.44 1.62 -3.93"]}, "run_times": ["r²SCAN relaxation in VASP (90 atoms): 367 s on 32 vCPUs (Intel Xeon).", "single points of a free atom or molecule in VASP, in several spin states (r²SCAN) (1 atoms): 32 s on 16 vCPUs (AMD EPYC).", "a leg of a r²SCAN trajectory in VASP, 2 runs (91 atoms): 3,331 to 7,264 s each on 32 vCPUs (Intel Xeon).", "single points in VASP (r²SCAN, r²SCAN+rVV10, PBEsol, RPBE), 3 runs (90 to 91 atoms): 163 to 243 s each on 32 vCPUs (AMD EPYC, Intel Xeon).", "single points of a free atom or molecule in VASP, in several spin states (r²SCAN, r²SCAN+rVV10, PBEsol, RPBE) (1 atoms): 54 s on 16 vCPUs (AMD EPYC).", "r²SCAN relaxation in VASP, after an impact (90 atoms): 415 s on 32 vCPUs (AMD EPYC).", "single point in VASP (r²SCAN), 2 runs (90 atoms): 163 to 183 s each on 32 vCPUs (AMD EPYC).", "r²SCAN single point in VASP, with Bader's charges by critic2 (90 atoms): 173 s on 32 vCPUs (AMD EPYC).", "single points in VASP (r²SCAN, HSE06), 2 runs (90 to 91 atoms): 672 to 1,090 s each on 32 vCPUs (AMD EPYC).", "single points of a free atom or molecule in VASP, in several spin states (r²SCAN, HSE06) (1 atoms): 52 s on 16 vCPUs (AMD EPYC)."]}